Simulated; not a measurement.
{"property": "energy of slip along a plane", "host": "BN", "host_structure": "zinc-blende", "slip": "slip by 1/6[1 1 -2] on (1 1 1), in the glide set", "condition": "+2% of biaxial strain", "series": ["The slip by 1/6[1 1 -2] on (1 1 1), in the glide set in zinc-blende BN, by biaxial strain"], "definition": "It's the generalised stacking-fault energy: the excess over the perfect crystal, for each unit of area, as the crystal above a plane slips on that below. Its highest value is the unstable fault energy, and isn't a dislocation's Peierls barrier. On the straight path the atoms and the cell relax only along the normal. No atom relaxes along the vector, and the plane keeps its smallest cell, so a lower route may exist. The strain lies in the fault's plane, and the crystal is free along the normal.", "method": "r²SCAN, with plane waves and PAW, in a leaning periodic cell of 22 atoms with no vacuum, and one slip plane in its 23 Å. The learned potential PET-MAD mapped 77 shifts, up to 0.5 Å to either side of the straight path, in the unstrained neutral crystal. It found no route over 4% lower, and r²SCAN's top fell by under 2% when it was shaken and freed sideways. The plane waves faded out smoothly about a cutoff of 510 eV, with Gaussian smearing of 0.05 eV, and energies are taken to zero width. It was relaxed on 10×10×1 k-points, and its energy is on 18×18×1. The DFT code's search for lower electronic states ran on each final structure, and included magnetic ones. HSE06, PBEsol and LDA repeated the highest points and the end as single points on r²SCAN's structures, at 480, 480 and 480 eV. The structures were scaled by 0.999 for PBEsol and 0.992 for LDA, which brings the pure host to that functional's own volume. HSE06 took the coarser mesh, and its energies add r²SCAN's change from that to the finer one. There is no spin–orbit coupling, and no vibration or temperature. Neighbours are listed out to 1.91 Å, or to 1.22 times the nearest one's distance if that is more.", "known_errors": "The energy of slip hasn't been checked against measurements. Cells half as long again moved six curves' tops by 0.3% on average. A search on a wider grid, with about four times the points, found no lower unbroken path for any of 20 curves drawn at random. The effect of strain or of carriers hasn't been checked against measurements.", "geometry_r2SCAN": {"vector_in_the_printed_cells_ang": [1.302, 0.752, 0.0], "its_length_ang": 1.503, "gap_between_the_atomic_planes_ang": 0.519}, "straight_path": {"highest_energy_mJ_per_m2": {"r2SCAN": 3038, "HSE06": 3158, "PBEsol": 3092, "LDA": 3249}, "agreement": "The methods agree on the sign. They span 211, or 7% of their mean size.", "its_share_of_the_vector": 0.5, "steepest_slope_r2SCAN_GPa": 65.93, "curve_r2SCAN": {"share_of_the_vector": [0.1, 0.2, 0.3, 0.4, 0.5, 0.6, 0.7, 0.8, 0.9, 1.0], "energy_mJ_per_m2": [456, 1397, 2274, 2835, 3038, 2891, 2390, 1578, 693, 260], "restoring_stress_GPa": [53.66, 65.16, 48.98, 25.37, 1.85, -21.57, -44.78, -60.86, -50.73, 0.0], "expansion_along_the_normal_ang": [0.01, 0.02, 0.04, 0.06, 0.07, 0.07, 0.06, 0.06, 0.04, 0.04], "gap_on_the_mesh_eV": [4.52, 3.67, 3.14, 2.85, 2.76, 3.0, 3.32, 3.77, 4.55, 5.09], "shortest_distance_across_the_plane_ang": ["N–B 1.53", "N–B 1.49", "N–B 1.47", "N–B 1.45", "N–B 1.45", "N–B 1.45", "N–B 1.47", "N–B 1.49", "N–B 1.53", "N–B 1.59"]}, "at_the_highest_point_r2SCAN": {"on_the_coarser_mesh_mJ_per_m2": 3038, "nearest_inequivalent_atoms": [{"element": "N", "height_ang": -2.38, "neighbours_ang": "1 B at 1.551, 3 B at 1.593", "bader_charge_e": -2.24}, {"element": "B", "height_ang": -1.86, "neighbours_ang": "1 N at 1.538, 3 N at 1.593", "bader_charge_e": 2.26}, {"element": "N", "height_ang": -0.32, "neighbours_ang": "2 B at 1.450, 1 B at 1.538", "bader_charge_e": -2.29}, {"element": "B", "height_ang": 0.32, "neighbours_ang": "2 N at 1.450, 1 N at 1.533", "bader_charge_e": 2.29}, {"element": "N", "height_ang": 1.85, "neighbours_ang": "1 B at 1.533, 3 B at 1.592", "bader_charge_e": -2.27}, {"element": "B", "height_ang": 2.37, "neighbours_ang": "1 N at 1.552, 3 N at 1.592", "bader_charge_e": 2.25}], "cell_ang": [[2.603, 0.0, 0.0], [1.302, 2.255, 0.0], [-0.651, -0.376, 22.921]], "atoms_ang": ["B 1.302 0.752 0.258", "N 1.302 0.752 1.811", "B 2.603 1.503 2.335", "N 2.603 1.503 3.887", "B 0.000 0.000 4.411", "N 0.000 0.000 5.963", "B 1.302 0.752 6.488", "N 1.302 0.752 8.039", "B 2.603 1.503 8.566", "N 2.603 1.503 10.104", "B 0.651 0.376 10.742", "N 0.651 0.376 12.275", "B 1.953 1.127 12.798", "N 1.953 1.127 14.350", "B 3.254 1.879 14.874", "N 3.254 1.879 16.426", "B 0.651 0.376 16.951", "N 0.651 0.376 18.503", "B 1.953 1.127 19.027", "N 1.953 1.127 20.579", "B 3.254 1.879 21.103", "N 3.254 1.879 22.655"]}}, "energy_at_the_straight_path's_end_mJ_per_m2": {"r2SCAN": 260, "HSE06": 260, "PBEsol": 231, "LDA": 246}, "perfect_crystal_r2SCAN": {"space_group": "F-43m (216)", "unstrained_cell_to_which_the_indices_refer": {"a_ang": 3.61, "b_ang": 3.61, "c_ang": 3.61, "alpha": 90.0, "beta": 90.0, "gamma": 90.0}, "bulk_modulus_at_fixed_shape_and_sites_GPa": 391, "unstrained_gap_eV": 5.0, "stress_xx_yy_zz_GPa_tension_positive": [19.7, 19.7, 0.0], "atoms": [{"element": "B", "neighbours_ang": "1 N at 1.558, 3 N at 1.590", "bader_charge_e": 2.25}, {"element": "N", "neighbours_ang": "1 B at 1.558, 3 B at 1.590", "bader_charge_e": -2.25}]}, "run_times": ["r²SCAN relaxation of the perfect crystal, in the DFT code (2 atoms): 6 s on 8 vCPUs (AMD EPYC).", "a search of paths of slip on the learned potential PET-MAD (12 atoms): 20 s on 16 vCPUs (AMD EPYC).", "r²SCAN single points of the perfect crystal, in the DFT code (22 atoms): 59 s on 8 vCPUs (Intel Xeon).", "r²SCAN relaxations and single points along a slip, in the DFT code, 2 runs (22 atoms): 112 to 358 s each on 16 vCPUs (AMD EPYC 9755, Intel Xeon).", "HSE06 single points on r²SCAN's structures, in the DFT code (22 atoms): 194 s on 16 vCPUs (Intel Xeon).", "PBEsol search for the perfect crystal's volume, in the DFT code (2 atoms): 4 s on 8 vCPUs (AMD EPYC).", "PBEsol single points on r²SCAN's structures, in the DFT code (22 atoms): 43 s on 16 vCPUs (Intel Xeon).", "LDA search for the perfect crystal's volume, in the DFT code (2 atoms): 3 s on 8 vCPUs (AMD EPYC).", "LDA single points on r²SCAN's structures, in the DFT code (22 atoms): 26 s on 16 vCPUs (AMD EPYC)."]}